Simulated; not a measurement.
{"formula": "La4SiBi2", "space_group": "I-42d", "property": "Bader charges", "method": {"name": "r²SCAN+rVV10, with Bader's analysis of the density", "program": "our DFT code", "known_error": "In our tests on over 100 crystals, our DFT code's and VASP's mean charges of an element differed by 0.01 e in the median, and by about 0.3 e at most, in perchlorates, where our DFT code's match a calculation with all the electrons."}, "notes": ["A Bader charge is not an oxidation state: in a salt it's usually smaller, and in an alloy it also counts how the atoms share the space.", "Our own script averages the atoms' charges, and gives any maximum of the density on a bond between two like atoms of a non-metal or metalloid to those atoms.", "Electrons between the atoms, as in an electride, count as an atom's unless the density has a maximum there.", "The values leave out spin–orbit coupling."], "caution": "The crystal's structure or ground state is in some doubt; see the notes after the results.", "values": {"mean_charges_e": {"La": 1.3, "Si": -1.97, "Bi": -1.62}, "mean_basin_volumes_Å3": {"La": 25.9, "Si": 36.3, "Bi": 43.1}}, "structure": {"cell": {"a": 9.6, "c": 9.815}, "sites": [["La", "16e", 0.0685, 0.1952, 0.2941], ["Si", "4a", 0, 0, 0], ["Bi", "8d", 0.3878, 0.25, 0.125]], "relaxed_in": "r²SCAN+rVV10", "starting_structure": "a guess, made by putting other elements into a structure that a learned potential had relaxed, and scaling its cell"}, "ground_state": {"method": "r²SCAN+rVV10", "program": "our DFT code", "energy_above_hull_meV_per_atom": 19, "magnetic_order": "ferromagnetic"}, "notes_on_the_results": {"notes": ["The remaining notes are on the crystal's structure and ground state.", "DFT often gives a metal weak moments that the real one lacks, so this one's may not be real."]}, "run_times": {"this_property": ["Our DFT code, r²SCAN+rVV10 single point with Bader charges (14 atoms, 192 k-points, spin-polarised): 75 s on 16 vCPUs (AMD EPYC)."]}}